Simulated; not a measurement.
{"series": "Ru clusters on a free monolayer of MoS₂, with one top S in 16 missing", "what_changes": "the number of atoms", "about": "These values are gathered from the members' own records, and the series may have further members that aren't given here. A pair of members is compared in the methods that have both. The methods disagree on it if two put it in opposite orders, each by more than any stated margin, and it's otherwise too close to tell if one is within that margin. Signs are counted likewise. A percentage is null where the mean size is within the margin. Agreement between methods doesn't show that they're right.", "quantities": [{"quantity": "binding of the last atom, against a lone adatom, in eV", "methods_and_checks": ["Slab DFT in our DFT code, on the lowest flat and heaped clusters that a search with learned potentials and DFT found. Each semilocal method relaxed those, and any hybrid's or VASP's values are single points. A positive binding is a gain. One that breaks or much stretches a bond of the slab counts as reacted, and is used only where no other was found, or where most clusters react. A cluster is heaped if an atom sits on top of others, or stands over 1.2 Å above one and clearly further from the slab, so an upright one counts. Any other is called flat, and can be tilted, puckered or even three-dimensional. Either may be a saddle. This method missed our own marks against measurements. In r²SCAN+rVV10, dimers' binding on metals had a median error of 47% (0.09 eV; always guessing the measured median gives 34%), too strong in 6 of 14, with the right sign in 10 of 11 changes over 0.1 eV. Lone atoms' binding, nearly all on metals, had a median error of 26% (0.53 eV; always guessing the measured median gives 15%), too strong in 21 of 26, with the right sign in 48 of 62 changes over 0.1 eV. Whether the flat cluster of six is the lower gave the observed wetting in 50 of 59 pairs, and wrongly said 'wets' in 9 and 'does not wet' in 0, while guessing that metals alone are wetted gets 50. No nitride, silica or passivated face was among these. The search can miss a form's lowest cluster, and the slab, its mesh or a sheet's cell can be too small. A search of twice the effort from another seed, on 25 random pairs whose surface mostly stays intact, ended over 0.1 eV lower for 8 of 129 structures and as much higher for 1 (by at most 1.2 eV, or 11% of that one's binding against free atoms). It found 6 forms that the first hadn't, and missed 3. With a denser mesh (and a metal one layer thicker) or a wider sheet, the binding per atom of 12 clusters of four against free atoms moved by at most 0.09 eV (2%). Heaped less flat moved by at most 0.11 eV (10% of its mean size), but for one case whose new search missed the lowest heap, by 2.0 eV."], "members": [{"member": "2 atoms", "note": "The lone adatom sits in the cell's one vacancy, so a binding against lone adatoms or smaller clusters sets one cluster on one vacancy against parts that each have their own. It's far weaker than the binding of an atom that arrives over the perfect sheet, and a negative value doesn't mean that the atoms repel. Its own record lists doubts.", "r²SCAN+rVV10": -1.13, "PBEsol": -0.12, "rev-vdW-DF2": -0.44, "HSE06+D3(BJ)": -1.72}, {"member": "3 atoms", "note": "The lone adatom sits in the cell's one vacancy, so a binding against lone adatoms or smaller clusters sets one cluster on one vacancy against parts that each have their own. It's far weaker than the binding of an atom that arrives over the perfect sheet, and a negative value doesn't mean that the atoms repel. Its own record lists doubts.", "r²SCAN+rVV10": -0.28, "PBEsol": 0.1, "rev-vdW-DF2": -0.09}, {"member": "4 atoms", "note": "The lone adatom sits in the cell's one vacancy, so a binding against lone adatoms or smaller clusters sets one cluster on one vacancy against parts that each have their own. It's far weaker than the binding of an atom that arrives over the perfect sheet, and a negative value doesn't mean that the atoms repel. A reacted structure lies 1.2 eV lower in r²SCAN+rVV10. Its own record lists doubts.", "r²SCAN+rVV10": -0.54, "PBEsol": 0.09, "rev-vdW-DF2": 0.11}, {"member": "5 atoms", "note": "The lone adatom sits in the cell's one vacancy, so a binding against lone adatoms or smaller clusters sets one cluster on one vacancy against parts that each have their own. It's far weaker than the binding of an atom that arrives over the perfect sheet, and a negative value doesn't mean that the atoms repel. Its own record lists doubts.", "r²SCAN+rVV10": -0.15, "PBEsol": 0.56, "rev-vdW-DF2": 0.52}, {"member": "6 atoms", "note": "The lone adatom sits in the cell's one vacancy, so a binding against lone adatoms or smaller clusters sets one cluster on one vacancy against parts that each have their own. It's far weaker than the binding of an atom that arrives over the perfect sheet, and a negative value doesn't mean that the atoms repel. Its flat form's atoms differ in height by 1.6 Å, so that form isn't a level layer. Its own record lists doubts.", "r²SCAN+rVV10": 0.38, "PBEsol": 0.36, "rev-vdW-DF2": 0.3}], "agreement": {"margin": 0.05, "all methods": {"on_each_member's_sign": {"agree": 2, "disagree": 3}, "on_each_pair's_order": {"agree": 8, "disagree": 2}}, "PBEsol against r²SCAN+rVV10": {"on_each_member's_sign": {"agree": 2, "disagree": 3}, "on_each_pair's_order": {"agree": 8, "disagree": 1, "too_close_to_tell": 1}, "mean_difference": 0.542, "mean_absolute_difference_as_percent_of_the_mean_size": 110.9, "mean_absolute_difference_in_changes_between_members_as_percent_of_their_mean_size": 70.1}, "rev-vdW-DF2 against r²SCAN+rVV10": {"on_each_member's_sign": {"agree": 3, "disagree": 2}, "on_each_pair's_order": {"agree": 8, "disagree": 2}, "mean_difference": 0.424, "mean_absolute_difference_as_percent_of_the_mean_size": 91.9, "mean_absolute_difference_in_changes_between_members_as_percent_of_their_mean_size": 59.2}}}, {"quantity": "energy per atom over the bulk metal, in eV", "methods_and_checks": ["Slab DFT in our DFT code, on the lowest flat and heaped clusters that a search with learned potentials and DFT found. Each semilocal method relaxed those, and any hybrid's or VASP's values are single points. A positive binding is a gain. One that breaks or much stretches a bond of the slab counts as reacted, and is used only where no other was found, or where most clusters react. A cluster is heaped if an atom sits on top of others, or stands over 1.2 Å above one and clearly further from the slab, so an upright one counts. Any other is called flat, and can be tilted, puckered or even three-dimensional. Either may be a saddle. This method missed our own marks against measurements. In r²SCAN+rVV10, dimers' binding on metals had a median error of 47% (0.09 eV; always guessing the measured median gives 34%), too strong in 6 of 14, with the right sign in 10 of 11 changes over 0.1 eV. Lone atoms' binding, nearly all on metals, had a median error of 26% (0.53 eV; always guessing the measured median gives 15%), too strong in 21 of 26, with the right sign in 48 of 62 changes over 0.1 eV. Whether the flat cluster of six is the lower gave the observed wetting in 50 of 59 pairs, and wrongly said 'wets' in 9 and 'does not wet' in 0, while guessing that metals alone are wetted gets 50. No nitride, silica or passivated face was among these. The search can miss a form's lowest cluster, and the slab, its mesh or a sheet's cell can be too small. A search of twice the effort from another seed, on 25 random pairs whose surface mostly stays intact, ended over 0.1 eV lower for 8 of 129 structures and as much higher for 1 (by at most 1.2 eV, or 11% of that one's binding against free atoms). It found 6 forms that the first hadn't, and missed 3. With a denser mesh (and a metal one layer thicker) or a wider sheet, the binding per atom of 12 clusters of four against free atoms moved by at most 0.09 eV (2%). Heaped less flat moved by at most 0.11 eV (10% of its mean size), but for one case whose new search missed the lowest heap, by 2.0 eV."], "members": [{"member": "2 atoms", "note": "Its own record lists doubts.", "r²SCAN+rVV10": 2.37, "PBEsol": 2.4, "rev-vdW-DF2": 2.38}, {"member": "3 atoms", "note": "Its own record lists doubts.", "r²SCAN+rVV10": 2.28, "PBEsol": 2.34, "rev-vdW-DF2": 2.34}, {"member": "4 atoms", "note": "A reacted structure lies 1.2 eV lower in r²SCAN+rVV10. Its own record lists doubts.", "r²SCAN+rVV10": 2.29, "PBEsol": 2.32, "rev-vdW-DF2": 2.27}, {"member": "5 atoms", "note": "Its own record lists doubts.", "r²SCAN+rVV10": 2.23, "PBEsol": 2.21, "rev-vdW-DF2": 2.14}, {"member": "6 atoms", "note": "Its flat form's atoms differ in height by 1.6 Å, so that form isn't a level layer. Its own record lists doubts.", "r²SCAN+rVV10": 2.09, "PBEsol": 2.17, "rev-vdW-DF2": 2.1}], "agreement": {"margin": 0.04, "all methods": {"on_each_member's_sign": {"agree": 5, "disagree": 0}, "on_each_pair's_order": {"agree": 7, "disagree": 0, "too_close_to_tell": 3}}, "PBEsol against r²SCAN+rVV10": {"on_each_member's_sign": {"agree": 5, "disagree": 0}, "on_each_pair's_order": {"agree": 8, "disagree": 0, "too_close_to_tell": 2}, "mean_difference": 0.036, "mean_absolute_difference_as_percent_of_the_mean_size": 2.0, "mean_absolute_difference_in_changes_between_members_as_percent_of_their_mean_size": 37.1}, "rev-vdW-DF2 against r²SCAN+rVV10": {"on_each_member's_sign": {"agree": 5, "disagree": 0}, "on_each_pair's_order": {"agree": 7, "disagree": 0, "too_close_to_tell": 3}, "mean_difference": -0.006, "mean_absolute_difference_as_percent_of_the_mean_size": 1.7, "mean_absolute_difference_in_changes_between_members_as_percent_of_their_mean_size": 53.2}}}, {"quantity": "heaped less flat, for the whole cluster (positive if flat is lower), in eV", "methods_and_checks": ["Slab DFT in our DFT code, on the lowest flat and heaped clusters that a search with learned potentials and DFT found. Each semilocal method relaxed those, and any hybrid's or VASP's values are single points. A positive binding is a gain. One that breaks or much stretches a bond of the slab counts as reacted, and is used only where no other was found, or where most clusters react. A cluster is heaped if an atom sits on top of others, or stands over 1.2 Å above one and clearly further from the slab, so an upright one counts. Any other is called flat, and can be tilted, puckered or even three-dimensional. Either may be a saddle. This method missed our own marks against measurements. In r²SCAN+rVV10, dimers' binding on metals had a median error of 47% (0.09 eV; always guessing the measured median gives 34%), too strong in 6 of 14, with the right sign in 10 of 11 changes over 0.1 eV. Lone atoms' binding, nearly all on metals, had a median error of 26% (0.53 eV; always guessing the measured median gives 15%), too strong in 21 of 26, with the right sign in 48 of 62 changes over 0.1 eV. Whether the flat cluster of six is the lower gave the observed wetting in 50 of 59 pairs, and wrongly said 'wets' in 9 and 'does not wet' in 0, while guessing that metals alone are wetted gets 50. No nitride, silica or passivated face was among these. The search can miss a form's lowest cluster, and the slab, its mesh or a sheet's cell can be too small. A search of twice the effort from another seed, on 25 random pairs whose surface mostly stays intact, ended over 0.1 eV lower for 8 of 129 structures and as much higher for 1 (by at most 1.2 eV, or 11% of that one's binding against free atoms). It found 6 forms that the first hadn't, and missed 3. With a denser mesh (and a metal one layer thicker) or a wider sheet, the binding per atom of 12 clusters of four against free atoms moved by at most 0.09 eV (2%). Heaped less flat moved by at most 0.11 eV (10% of its mean size), but for one case whose new search missed the lowest heap, by 2.0 eV."], "members": [{"member": "3 atoms", "note": "Its own record lists doubts.", "r²SCAN+rVV10": 1.24, "PBEsol": 1.47, "rev-vdW-DF2": 1.1}, {"member": "4 atoms", "note": "A reacted structure lies 1.2 eV lower in r²SCAN+rVV10. Its own record lists doubts.", "r²SCAN+rVV10": -0.33, "PBEsol": -0.1, "rev-vdW-DF2": -0.52, "HSE06+D3(BJ)": 0.06}, {"member": "5 atoms", "note": "Its own record lists doubts.", "r²SCAN+rVV10": -1.31, "PBEsol": -1.14, "rev-vdW-DF2": -1.68}, {"member": "6 atoms", "note": "Its flat form's atoms differ in height by 1.6 Å, so that form isn't a level layer. Its own record lists doubts.", "r²SCAN+rVV10": -1.68, "PBEsol": -1.23, "rev-vdW-DF2": -1.29, "HSE06+D3(BJ)": -1.07}], "agreement": {"margin": 0.05, "all methods": {"on_each_member's_sign": {"agree": 3, "disagree": 1}, "on_each_pair's_order": {"agree": 5, "disagree": 1}}, "PBEsol against r²SCAN+rVV10": {"on_each_member's_sign": {"agree": 4, "disagree": 0}, "on_each_pair's_order": {"agree": 6, "disagree": 0}, "mean_difference": 0.27, "mean_absolute_difference_as_percent_of_the_mean_size": 23.7, "mean_absolute_difference_in_changes_between_members_as_percent_of_their_mean_size": 8.6}, "rev-vdW-DF2 against r²SCAN+rVV10": {"on_each_member's_sign": {"agree": 4, "disagree": 0}, "on_each_pair's_order": {"agree": 5, "disagree": 1}, "mean_difference": -0.0775, "mean_absolute_difference_as_percent_of_the_mean_size": 23.9, "mean_absolute_difference_in_changes_between_members_as_percent_of_their_mean_size": 23.9}, "HSE06+D3(BJ) against r²SCAN+rVV10": {"on_each_member's_sign": {"agree": 1, "disagree": 1}, "on_each_pair's_order": {"agree": 1, "disagree": 0}, "mean_difference": 0.5, "mean_absolute_difference_as_percent_of_the_mean_size": 49.8, "mean_absolute_difference_in_changes_between_members_as_percent_of_their_mean_size": 16.3}}}]}